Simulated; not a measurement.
{"formula": "Sr2BeSi2O7", "space_group": "P-42_1m", "property": "effective masses", "method": {"name": "r²SCAN without spin–orbit coupling or phonons, as the bare bands' conductivity masses, averaged over each edge's carriers at 300 K", "program": "The DFT code and BoltzTraP2 26.3.1", "known_error": "We have no test on bands as narrow as its holes', whose masses depend strongly on the functional, and whose real carriers often hop as small polarons, while in our tests the electrons' masses of 12 semiconductors were 8% off HSE06's."}, "notes": ["A carrier's mass is the harmonic mean over directions.", "The distance to the next band is the least at one k-point, among the states within 0.1 eV of the edge.", "Coordinates of k are in the reciprocal axes of the conventional cell.", "The remaining notes are on the crystal's structure and ground state.", "The gap in r²SCAN is typically 20 to 30% too narrow, by our tests."], "values": {"electron_mass_mₑ": 0.47, "electron_masses_by_direction_mₑ": {"in the ab plane": 0.46, "along c": 0.49}, "electron_density_of_states_mass_mₑ": 0.46, "effective_density_of_conduction_states_at_300_K_per_cm3": 7.9e+18, "conduction_bottom_at": "Γ", "distance_to_the_next_conduction_band_eV": 1.33, "hole_mass_mₑ": 5.0, "hole_masses_by_direction_mₑ": {"in the ab plane": 3.8, "along c": 13}, "hole_density_of_states_mass_mₑ": 12, "effective_density_of_valence_states_at_300_K_per_cm3": 1.1e+21, "valence_top_at": "near k = (0.26, 0.26, 0.5)", "distance_to_the_next_valence_band_eV": 0.0}, "structure": {"cell": {"a": 7.578, "c": 5.228}, "sites": [["Sr", "4e", 0.1645, 0.6645, 0.4899], ["Be", "2a", 0, 0, 0], ["Si", "4e", 0.3545, 0.8545, 0.0353], ["O", "2c", 0, 0.5, 0.8488], ["O", "4e", 0.3603, 0.8603, 0.7293], ["O", "8f", 0.0827, 0.1694, 0.8319]], "relaxed_in": "r²SCAN", "starting_structure": "a guess, made by putting other elements into another crystal's structure, and relaxing or resizing it with learned potentials"}, "ground_state": {"method": "r²SCAN", "program": "dft", "energy_above_hull_meV_per_atom": 2, "magnetic_order": "none"}, "run_times": {"this_property": ["r²SCAN single point with band energies, 6 runs (24 atoms, 45 k-points): from 8 s (bands at 27 k-points) to 24 s (bands at 320 k-points) on 16 vCPUs (AMD EPYC), summing to 1.9 min.", "r²SCAN single point with band energies (24 atoms, 45 k-points, bands at 1 k-point): 9 s on 4 vCPUs (AMD EPYC).", "BoltzTraP2, band interpolation and Boltzmann transport (24 atoms, 7 bands, 560 irreducible k-points): 9 s on 4 vCPUs (Intel Xeon).", "Together these used 32 vCPU-minutes."]}}